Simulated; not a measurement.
{"series": "Pairs of Al on a site of Si with a defect between the sites in silicon, at the charge -1", "what_changes": "the partner", "about": "These values are gathered from the members' own records, and the series may have further members that aren't given here. A pair of members is compared in the methods that have both. The methods disagree on it if two put it in opposite orders, each by more than any stated margin, and it's otherwise too close to tell if one is within that margin. Signs are counted likewise. A percentage is null where the mean size is within the margin. Agreement between methods doesn't show that they're right.", "quantities": [{"quantity": "the relaxation volume with the Fermi level tied to the valence band's edge, in Å³", "methods_and_checks": ["Plane-wave PAW DFT, from supercells' stresses, with each method on its own lattice. Against measurements, and as a share of their mean size, HSE06 missed the volumes of 12 dopants in Si, Ge, GaAs and diamond by 20% on average, the pressure shifts of 16 levels in Si, Ge, GaAs and InP by 19%, and the traceless dipoles of 6 defects in Si and diamond by 26%, with every clear sign right. Most of those levels' shifts are largely the band's own. No other host was checked, and so no oxide or nitride."], "members": [{"member": "an interstitial C", "HSE06": 11.8, "DD-r²SCAN": 12.0, "r²SCAN": 11.9}, {"member": "an interstitial Ni", "HSE06": 9.4, "DD-r²SCAN": 9.1, "r²SCAN": 9.0}, {"member": "an interstitial O", "HSE06": 16.3, "DD-r²SCAN": 16.1, "r²SCAN": 16.1}], "agreement": {"margin": 0.7, "all methods": {"on_each_member's_sign": {"agree": 3, "disagree": 0}, "on_each_pair's_order": {"agree": 3, "disagree": 0}}, "DD-r²SCAN against HSE06": {"on_each_member's_sign": {"agree": 3, "disagree": 0}, "on_each_pair's_order": {"agree": 3, "disagree": 0}, "mean_difference": -0.1, "mean_absolute_difference_as_percent_of_the_mean_size": 1.9, "mean_absolute_difference_in_changes_between_members_as_percent_of_their_mean_size": 7.2}, "r²SCAN against HSE06": {"on_each_member's_sign": {"agree": 3, "disagree": 0}, "on_each_pair's_order": {"agree": 3, "disagree": 0}, "mean_difference": -0.167, "mean_absolute_difference_as_percent_of_the_mean_size": 1.9, "mean_absolute_difference_in_changes_between_members_as_percent_of_their_mean_size": 7.2}}}]}